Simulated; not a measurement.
{"formula": "FrLaHgS3", "space_group": "Cmcm", "property": "Bader charges", "method": {"name": "r²SCAN+rVV10, with Bader's analysis of the density", "program": "our DFT code", "known_error": "In our tests on over 100 crystals, our DFT code's and VASP's mean charges of an element differed by 0.01 e in the median, and by about 0.3 e at most, in perchlorates, where our DFT code's match a calculation with all the electrons."}, "notes": ["A Bader charge is not an oxidation state: in a salt it's usually smaller, and in an alloy it also counts how the atoms share the space.", "Our own script averages the atoms' charges, and gives any maximum of the density on a bond between two like atoms of a non-metal or metalloid to those atoms.", "The values leave out spin–orbit coupling.", "The remaining notes are on the crystal's structure and ground state.", "Nearly all the compounds of Fr from which the hull is built are copies of like elements' compounds, so a missing competing phase is likelier than usual.", "The gap in r²SCAN+rVV10 is typically 20 to 30% too narrow, by our tests."], "values": {"mean_charges_e": {"Fr": 0.84, "La": 1.92, "Hg": 0.39, "S": -1.05}, "mean_basin_volumes_Å3": {"Fr": 42.1, "La": 20.9, "Hg": 23.4, "S": 33.0}}, "structure": {"cell": {"a": 4.316, "b": 15.511, "c": 11.094}, "sites": [["Fr", "4c", 0, 0.2628, 0.25], ["La", "4a", 0, 0, 0], ["Hg", "4c", 0, 0.5501, 0.25], ["S", "4c", 0, 0.9459, 0.25], ["S", "8f", 0, 0.3788, 0.5496]], "relaxed_in": "r²SCAN+rVV10", "starting_structure": "a guess, made by putting other elements into a structure that a learned potential had relaxed, and scaling its cell"}, "ground_state": {"method": "r²SCAN+rVV10", "program": "our DFT code", "energy_above_hull_meV_per_atom": 0, "magnetic_order": "none"}, "run_times": {"this_property": ["Our DFT code, r²SCAN+rVV10 single point with Bader charges (12 atoms, 120 k-points): 93 s on 4 vCPUs (Intel Xeon)."]}}